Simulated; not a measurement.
{"formula": "LaAl2CmO6", "space_group": "Imm2", "property": "effective masses", "method": {"name": "r²SCAN without spin–orbit coupling or phonons, as the bare bands' conductivity masses, averaged over each edge's carriers at 300 K", "program": "The DFT code and BoltzTraP2 26.3.1", "known_error": "We have no test on magnets or on bands as narrow as its electrons', whose masses depend strongly on the functional, and whose real carriers often hop as small polarons."}, "notes": ["A carrier's mass is the harmonic mean over directions.", "The distance to the next band is the least at one k-point, among the states within 0.1 eV of the edge.", "A density-of-states mass is that of one band with both spins which would hold as many carriers.", "The moments are held in their order, which a real crystal may have lost at 300 K. Another order, even of nearly the same energy, can halve or double a heavy mass.", "In reality an actinide's 5f bands are much changed by spin–orbit coupling and by correlation, which are left out, so the figures for any edge that is made of them are only a rough guide.", "The remaining notes are on the crystal's structure and ground state.", "Nearly all the compounds of Cm from which the hull is built are copies of like elements' compounds, so a missing competing phase is likelier than usual.", "The gap in r²SCAN is typically 20 to 30% too narrow, by our tests.", "With spin–orbit coupling a gap in r²SCAN is usually too narrow, so it needn't be nearer the real one than the gap without.", "r²SCAN can choose the wrong magnetic order, or give one to a crystal that really has none."], "caution": "The crystal's structure or ground state is in some doubt; see the notes after the results.", "structure": {"cell": {"a": 5.328, "b": 7.532, "c": 5.359}, "sites": [["La", "2a", 0, 0, 0], ["Al", "4d", 0, 0.2499, 0.4991], ["Cm", "2b", 0, 0.5, 0.9923], ["O", "2a", 0, 0, 0.549], ["O", "2b", 0, 0.5, 0.4383], ["O", "8e", 0.2459, 0.2793, 0.754]], "relaxed_in": "r²SCAN", "starting_structure": "a guess, made by putting other elements into another crystal's structure, with its cell estimated from like compounds, by learned potentials and a fit to DFT's volumes"}, "values": {"electron_mass_mₑ": 6.2, "electron_masses_by_direction_mₑ": {"along b": 4.9, "along a": 6.0, "along c": 8.5}, "electron_density_of_states_mass_mₑ": 2.1, "effective_density_of_conduction_states_at_300_K_per_cm3": 7.5e+19, "conduction_bottom_at": "Γ", "distance_to_the_next_conduction_band_of_its_spin_eV": 0.1, "distance_to_the_conduction_bottom_of_the_other_spin_eV": 0.09, "hole_mass_mₑ": 1.5, "hole_masses_by_direction_mₑ": {"along a": 1.2, "along c": 1.5, "along b": 2.0}, "hole_density_of_states_mass_mₑ": 0.91, "effective_density_of_valence_states_at_300_K_per_cm3": 2.2e+19, "valence_top_at": "Γ", "distance_to_the_next_valence_band_of_its_spin_eV": 0.12, "distance_to_the_valence_top_of_the_other_spin_eV": 0.7}, "ground_state": {"method": "r²SCAN", "program": "dft", "energy_above_hull_meV_per_atom": 5, "magnetic_order": "ferromagnetic", "kind_of_order_is_decided_in_this_method": false}, "notes_on_the_results": {"notes": ["The remaining notes are on the crystal's structure and ground state.", "The magnetic order is undecided, since the lowest states are too close to rank with confidence.", "The gap depends on the order: in r²SCAN and on the same k-points, another state, with opposed spins and no net moment, has a gap that is 0.46 eV wider."]}, "run_times": {"this_property": ["r²SCAN single point with band energies, 5 runs (10 atoms, 384 k-points, spin-polarised): from 24 s to 43 s (both of those: bands at 320 k-points) on 16 vCPUs, summing to 2.8 min.", "BoltzTraP2, band interpolation and Boltzmann transport (10 atoms, 11 bands, 476 irreducible k-points): 12 s on 4 vCPUs (AMD EPYC).", "Together these used 46 vCPU-minutes."]}}